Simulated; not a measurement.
{"material": "Cmcm Ca₃VN₃(100) on I-42m Zr₃GeO₈(001)", "family": "junctions of semiconductors and insulators", "design": {"substrate": "Zr3GeO8", "film": "Ca3VN3", "fit": 1}, "method": "One abrupt interface between two stoichiometric slabs in vacuum, at 0 K, with the film strained to the substrate. Indices are on the axes of each space group's standard setting. Each crystal was relaxed beforehand in r²SCAN+rVV10 in VASP. The learned potential PET-MAD ranked its faces and endings, and with D3 chose the arrangement, and but for magnetic metals and some other magnets set the film's thinning and inner displacements and each slab's far face, which DFT holds as they are. r²SCAN+rVV10 in our DFT code (PAW, 480 eV, dipole correction) relaxed up to 6 Å on each side of the interface, and the same atoms of each slab alone, for up to three pairs of endings. The values are those of the pair with the highest work of separation less the cost of its two cuts, which is the potential's less what the bare slabs gain in DFT. Band edges are those of the unstrained bulk crystals in HSE06, plus any spin–orbit shift from r²SCAN in VASP, lined up by the atoms' potentials in each slab's middle, and followed to the interface along any field there.", "check_against_measurements": {"summary": "The valence offsets were compared with published measurements on 103 pairs, whatever face was measured, and the conduction offsets on 40, many of them derived from measured gaps. They were 0.91 and 0.93 eV off (root mean square). Half of the valence offsets were within 0.38 eV, but 19 missed by over 1 eV, and the worst by 3.9 eV. Sorted afterwards, those with a face that is said to be made neutral by a partly filled plane, or with a warning of a field, did no better than predicting no change, and those with a gap of over 6 eV were about 1.2 eV off. The work and the dipole are unchecked. About a fifth of the library was added after this comparison: most of its magnets, ordered alloys and semimetals, every crystal of over 24 atoms, and those with Pr, Nd or a noble gas.", "properties": {"valence offset": {"bar": "missed, with a mean error in a change of 0.92 eV, against a bar of 0.35 and 1.76 for predicting no change", "least_change_taken_as_resolved": "0.95 eV"}, "conduction offset": {"bar": "missed, with a mean error in a change of 0.70 eV, against a bar of 0.35 and 1.42 for predicting no change", "least_change_taken_as_resolved": "0.95 eV"}}}, "known_limit": "Our DFT code often warns that a k-mesh, which is shifted off Γ, lacks the crystal's symmetry. For 107 bulk crystals with that warning, the HSE06 gaps were within 0.1 eV of VASP's. Its effect on the slabs is untested.", "warnings": ["Nothing tests how far the two crystals would react in time, or whether this interface could be grown. Other faces, endings or oxygen contents can give very different values."], "substrate": {"formula": "Zr3GeO8", "space_group": "I-42m", "lattice_lengths_A": [5.009, 5.009, 10.454], "face": "(001)", "cells_in_the_ending": 1, "outer_planes_before_relaxing": "O₂, Zr₂ at 1.0 Å, O₂ at 1.9 Å, O₂ at 2.6 Å", "on_the_relaxed_bare_face": "each element's outermost atom lies at a depth of 0.0 Å for O, 0.9 Å for Zr and 3.6 Å for Ge", "hse06_gap_eV": 5.72, "r2scan_rvv10_gap_without_spin_orbit_coupling_eV": 4.58, "spin_orbit_coupling_included": true, "bare_ionisation_energy_eV": 8.82, "bare_electron_affinity_eV": 3.1}, "film": {"formula": "Ca3VN3", "space_group": "Cmcm", "lattice_lengths_A": [8.495, 10.317, 5.046], "face": "(100)", "cells_in_the_ending": 1, "outer_planes_before_relaxing": "Ca₂N₂, Ca₂V₂N₂ at 1.8 Å", "on_the_relaxed_bare_face": "each element's outermost atom lies at a depth of 0.0 Å for Ca, 0.3 Å for N and 1.8 Å for V", "note": "The lattice lengths are the unstrained crystal's, and the bare levels the strained film's.", "hse06_gap_eV": 1.91, "r2scan_rvv10_gap_without_spin_orbit_coupling_eV": 1.05, "spin_orbit_coupling_included": false, "bare_ionisation_energy_eV": 2.62, "bare_electron_affinity_eV": 0.71}, "fit": "1 cell of Ca₃VN₃(100) on 2 of Zr₃GeO₈(001), with [001] along [100], in 50.2 Å² and 180 atoms; the film is strained by −0.7% and −2.9% in the plane and +1.5% along its normal", "values": {"valence_offset_eV": 4.24, "conduction_offset_eV": 0.43, "work_of_separation_J_per_m2": 1.35, "shortest_distance_across_A": 2.18, "interface_dipole_eV": -1.96, "alignment": "staggered (type II), with the lower conduction edge in Zr₃GeO₈ and the higher valence edge in Ca₃VN₃"}, "standard_errors": {}, "definitions": {"valence_offset_eV": "The film's valence edge less the substrate's.", "conduction_offset_eV": "The film's conduction edge less the substrate's.", "work_of_separation_J_per_m2": "The energy to part the interface into two relaxed slabs, with the film still strained.", "shortest_distance_across_A": "The shortest distance between an atom of the substrate and one of the film.", "interface_dipole_eV": "How far joining raises the film's levels against the substrate's, from where a common vacuum level puts them."}, "search": ["the learned potential PET-MAD, with D3's dispersion, relaxed 32 placings of 2 pairs of endings, and has a work of separation of 1.59 J/m² for this one", "Zr₃GeO₈ ends, before relaxing and in one cell of its face, in O₂, Zr₂ at 1.0 Å, O₂ at 1.9 Å, O₂ at 2.6 Å", "Ca₃VN₃ ends, before relaxing and in one cell of its face, in Ca₂N₂, Ca₂V₂N₂ at 1.8 Å"], "other_endings": ["in the same DFT with Zr₃GeO₈ ending in O₂, ZrGe at 0.9 Å, O₂ at 1.9 Å, O₂ at 2.6 Å, which ranks 0.07 J/m² behind: valence offset +4.90 eV, conduction offset +1.10 eV, dipole −1.14 eV and work of separation 1.28 J/m², with a bare ionisation energy of 8.66 eV for Zr₃GeO₈ and N–Zr nearest across (its joined cell's furthest atom, of O, moved 1.26 Å; less sure, for charge in r²SCAN's own bands and a rearranged joined cell)"], "bonding": "shortest distance across 2.18 Å (N–Zr, the film's atom first); contacts within 1.17 times their covalent radii and 0.7 Å of both atoms' shortest: N–Zr 4.0 per nm² at 2.18–2.20 Å, Ca–O 10.0 per nm² at 2.27–2.54 Å", "structure": {"cell_A": [[5.009, 0.0, 0.0], [0.0, 10.018, 0.0], [0.0, 0.0, 60.48]], "symbols": "O O Zr Ge O O O O Zr Zr O O O O Zr Ge O O O O Zr Zr O O O O Zr Ge O O O O Zr Zr O O O O Zr Ge O O O O Zr Zr O O O O Zr Ge O O O O Zr Zr O O O O Zr Ge O O O O Zr Zr O O O O Zr Ge O O O O Zr Zr O O O O Zr Ge O O O O Zr Zr O O Ca Ca N N Ca Ca V V N N N N Ca Ca Ca Ca N N Ca Ca V V N N N N Ca Ca Ca Ca N N Ca Ca V V N N N N Ca Ca Ca Ca N N Ca Ca V V N N N N Ca Ca Ca Ca N N Ca Ca V V N N N N Ca Ca Ca Ca N N Ca Ca V V N N N N Ca Ca", "substrate_atoms": 96, "positions_from_the_learned_potential_A": [[3.66, 3.67, 6.89], [1.33, 1.34, 6.89], [5.0, 0.0, 7.82], [2.5, 2.51, 7.59], [3.58, 1.42, 8.55], [1.42, 3.58, 8.56], [0.96, 0.97, 9.49], [4.04, 4.04, 9.49], [5.01, 2.51, 10.38], [2.5, 0.0, 10.38], [3.48, 1.53, 11.31], [1.53, 3.48, 11.31], [1.07, 1.07, 12.07], [3.94, 3.94, 12.07], [2.5, 2.5, 13.01], [0.0, 0.0, 13.01], [1.07, 3.94, 13.95], [3.94, 1.07, 13.95], [3.49, 3.49, 14.67], [1.52, 1.52, 14.67], [2.5, 0.0, 15.62], [0.0, 2.5, 15.62], [0.99, 4.02, 16.57], [4.02, 0.99, 16.57], [3.57, 3.57, 17.3], [1.44, 1.44, 17.3], [0.0, 0.0, 18.24], [2.5, 2.5, 18.24], [3.57, 1.44, 19.17], [1.44, 3.57, 19.17], [0.99, 0.99, 19.9], [4.02, 4.02, 19.9], [0.0, 2.5, 20.85], [2.5, 0.0, 20.85], [3.44, 1.54, 21.8], [1.48, 3.54, 21.89], [0.98, 1.17, 22.68], [3.94, 3.9, 22.6], [2.52, 2.48, 23.52], [4.91, 0.03, 23.48], [1.16, 3.99, 24.51], [3.62, 0.89, 24.29], [3.65, 3.48, 25.25], [1.46, 1.59, 25.53], [2.43, 9.97, 26.22], [0.18, 2.82, 26.4], [1.7, 4.11, 27.24], [3.96, 1.17, 26.75], [3.66, 8.68, 6.89], [1.33, 6.35, 6.89], [5.0, 5.01, 7.82], [2.5, 7.51, 7.59], [3.58, 6.43, 8.55], [1.42, 8.59, 8.56], [0.96, 5.97, 9.49], [4.04, 9.05, 9.49], [5.01, 7.52, 10.38], [2.5, 5.01, 10.38], [3.48, 6.54, 11.31], [1.53, 8.49, 11.31], [1.07, 6.08, 12.07], [3.94, 8.95, 12.07], [2.5, 7.51, 13.01], [0.0, 5.01, 13.01], [1.07, 8.95, 13.95], [3.94, 6.08, 13.95], [3.49, 8.5, 14.67], [1.52, 6.53, 14.67], [2.5, 5.01, 15.62], [0.0, 7.51, 15.62], [0.99, 9.03, 16.57], [4.02, 5.99, 16.57], [3.57, 8.58, 17.3], [1.44, 6.44, 17.3], [0.0, 5.01, 18.24], [2.5, 7.51, 18.24], [3.57, 6.44, 19.17], [1.44, 8.58, 19.17], [0.99, 5.99, 19.9], [4.02, 9.03, 19.9], [0.0, 7.51, 20.85], [2.5, 5.01, 20.85], [3.49, 6.53, 21.81], [1.49, 8.55, 21.86], [1.09, 6.1, 22.53], [3.96, 8.9, 22.53], [2.49, 7.55, 23.39], [0.1, 4.94, 23.41], [0.97, 9.03, 24.49], [4.02, 6.06, 24.32], [3.34, 8.46, 25.22], [1.58, 6.55, 25.08], [2.71, 5.13, 25.92], [4.98, 7.49, 25.81], [0.72, 8.6, 27.21], [4.07, 6.13, 27.07], [4.96, 5.21, 53.59], [2.46, 7.33, 53.59], [4.96, 7.42, 53.29], [2.45, 5.13, 53.28], [2.46, 0.22, 51.63], [4.96, 2.31, 51.64], [2.46, 4.28, 51.72], [4.97, 8.26, 51.73], [2.46, 2.5, 51.64], [4.96, 0.03, 51.63], [2.46, 5.0, 50.06], [4.97, 7.54, 50.06], [2.46, 7.42, 49.88], [4.97, 5.11, 49.88], [4.96, 0.08, 49.26], [2.46, 2.45, 49.26], [4.96, 2.51, 49.1], [2.46, 0.02, 49.1], [2.47, 5.17, 47.44], [4.97, 7.38, 47.45], [2.46, 9.33, 47.44], [4.97, 3.22, 47.44], [2.46, 7.53, 47.44], [4.97, 5.02, 47.44], [2.47, 0.01, 45.77], [4.97, 2.52, 45.78], [2.47, 2.42, 45.59], [4.97, 0.1, 45.59], [4.97, 5.11, 44.99], [2.47, 7.43, 44.99], [4.97, 7.53, 44.8], [2.47, 5.01, 44.8], [2.47, 0.16, 43.13], [4.97, 2.37, 43.13], [2.46, 4.32, 43.13], [4.97, 8.23, 43.13], [2.46, 2.52, 43.13], [4.97, 0.01, 43.13], [2.47, 5.02, 41.46], [4.97, 7.52, 41.46], [2.47, 7.43, 41.27], [4.97, 5.11, 41.27], [4.97, 0.1, 40.68], [2.47, 2.42, 40.67], [4.97, 2.52, 40.49], [2.47, 0.0, 40.49], [2.47, 5.17, 38.82], [4.97, 7.38, 38.82], [2.46, 9.33, 38.82], [4.97, 3.22, 38.82], [2.46, 7.53, 38.82], [4.97, 5.02, 38.82], [2.47, 0.01, 37.15], [4.97, 2.52, 37.15], [2.47, 2.42, 36.96], [4.97, 0.1, 36.96], [4.97, 5.11, 36.36], [2.47, 7.43, 36.36], [4.97, 7.53, 36.18], [2.47, 5.01, 36.18], [2.47, 0.16, 34.5], [4.97, 2.37, 34.51], [2.46, 4.32, 34.5], [4.97, 8.23, 34.51], [2.46, 2.52, 34.5], [4.97, 0.01, 34.5], [2.45, 5.03, 32.85], [4.95, 7.53, 32.91], [2.45, 7.45, 32.53], [4.96, 5.19, 32.65], [4.97, 9.95, 32.03], [2.47, 2.36, 32.07], [4.98, 2.46, 31.85], [2.47, 9.92, 31.77], [2.44, 5.19, 30.29], [4.93, 7.05, 29.17], [2.49, 9.21, 30.1], [4.99, 3.28, 30.25], [2.42, 7.46, 30.07], [4.93, 5.04, 30.32], [2.42, 0.07, 28.54], [0.09, 2.57, 28.6], [2.61, 2.38, 28.45], [4.96, 0.25, 28.54]], "relaxed_positions_A": [[3.66, 3.67, 6.89], [1.33, 1.34, 6.89], [5.0, 0.0, 7.82], [2.5, 2.51, 7.59], [3.58, 1.42, 8.55], [1.42, 3.58, 8.56], [0.96, 0.97, 9.49], [4.04, 4.04, 9.49], [5.01, 2.51, 10.38], [2.5, 0.0, 10.38], [3.48, 1.53, 11.31], [1.53, 3.48, 11.31], [1.07, 1.07, 12.07], [3.94, 3.94, 12.07], [2.5, 2.5, 13.01], [0.0, 0.0, 13.01], [1.07, 3.94, 13.95], [3.94, 1.07, 13.95], [3.49, 3.49, 14.67], [1.52, 1.52, 14.67], [2.5, 0.0, 15.62], [0.0, 2.5, 15.62], [0.99, 4.02, 16.57], [4.02, 0.99, 16.57], [3.57, 3.57, 17.3], [1.44, 1.44, 17.3], [0.0, 0.0, 18.24], [2.5, 2.5, 18.24], [3.57, 1.44, 19.17], [1.44, 3.57, 19.17], [0.99, 0.99, 19.9], [4.02, 4.02, 19.9], [0.0, 2.5, 20.85], [2.5, 0.0, 20.85], [3.45, 1.55, 21.75], [1.51, 3.52, 21.83], [1.04, 1.12, 22.62], [3.96, 3.9, 22.57], [2.55, 2.48, 23.55], [4.94, 0.03, 23.46], [1.18, 3.99, 24.46], [3.72, 0.97, 24.25], [3.67, 3.51, 25.23], [1.49, 1.56, 25.5], [2.4, 9.95, 26.31], [0.16, 2.75, 26.41], [1.7, 4.06, 27.19], [3.95, 1.15, 26.76], [3.66, 8.68, 6.89], [1.33, 6.35, 6.89], [5.0, 5.01, 7.82], [2.5, 7.51, 7.59], [3.58, 6.43, 8.55], [1.42, 8.59, 8.56], [0.96, 5.97, 9.49], [4.04, 9.05, 9.49], [5.01, 7.52, 10.38], [2.5, 5.01, 10.38], [3.48, 6.54, 11.31], [1.53, 8.49, 11.31], [1.07, 6.08, 12.07], [3.94, 8.95, 12.07], [2.5, 7.51, 13.01], [0.0, 5.01, 13.01], [1.07, 8.95, 13.95], [3.94, 6.08, 13.95], [3.49, 8.5, 14.67], [1.52, 6.53, 14.67], [2.5, 5.01, 15.62], [0.0, 7.51, 15.62], [0.99, 9.03, 16.57], [4.02, 5.99, 16.57], [3.57, 8.58, 17.3], [1.44, 6.44, 17.3], [0.0, 5.01, 18.24], [2.5, 7.51, 18.24], [3.57, 6.44, 19.17], [1.44, 8.58, 19.17], [0.99, 5.99, 19.9], [4.02, 9.03, 19.9], [0.0, 7.51, 20.85], [2.5, 5.01, 20.85], [3.48, 6.54, 21.78], [1.49, 8.53, 21.81], [1.08, 6.09, 22.51], [3.94, 8.92, 22.51], [2.48, 7.55, 23.42], [0.09, 4.94, 23.43], [0.97, 8.97, 24.4], [4.0, 6.08, 24.29], [3.34, 8.48, 25.21], [1.57, 6.54, 25.08], [2.71, 5.13, 25.94], [4.96, 7.49, 25.83], [0.7, 8.69, 27.13], [4.06, 6.15, 27.07], [4.95, 5.18, 53.64], [2.44, 7.29, 53.64], [4.94, 7.38, 53.34], [2.44, 5.09, 53.33], [2.44, 0.18, 51.68], [4.95, 2.27, 51.68], [2.45, 4.24, 51.77], [4.95, 8.23, 51.77], [2.44, 2.46, 51.68], [4.94, -0.01, 51.68], [2.44, 4.96, 50.1], [4.95, 7.5, 50.11], [2.44, 7.38, 49.92], [4.95, 5.08, 49.92], [4.95, 0.04, 49.3], [2.44, 2.41, 49.3], [4.94, 2.47, 49.15], [2.44, -0.02, 49.15], [2.45, 5.13, 47.49], [4.95, 7.34, 47.49], [2.45, 9.29, 47.49], [4.95, 3.18, 47.49], [2.45, 7.49, 47.49], [4.95, 4.98, 47.49], [2.45, -0.03, 45.82], [4.95, 2.48, 45.82], [2.45, 2.38, 45.63], [4.95, 0.06, 45.63], [4.95, 5.07, 45.04], [2.45, 7.39, 45.03], [4.95, 7.49, 44.85], [2.45, 4.97, 44.85], [2.45, 0.12, 43.18], [4.95, 2.33, 43.18], [2.45, 4.28, 43.18], [4.95, 8.19, 43.18], [2.45, 2.48, 43.18], [4.95, -0.03, 43.18], [2.45, 4.98, 41.51], [4.95, 7.49, 41.51], [2.45, 7.39, 41.32], [4.95, 5.07, 41.32], [4.95, 0.07, 40.72], [2.45, 2.38, 40.72], [4.95, 2.48, 40.54], [2.45, -0.03, 40.54], [2.45, 5.13, 38.86], [4.95, 7.34, 38.87], [2.45, 9.29, 38.86], [4.95, 3.18, 38.87], [2.45, 7.49, 38.86], [4.95, 4.98, 38.86], [2.45, -0.03, 37.19], [4.95, 2.48, 37.2], [2.45, 2.38, 37.01], [4.95, 0.06, 37.01], [4.95, 5.07, 36.41], [2.45, 7.39, 36.41], [4.95, 7.49, 36.22], [2.45, 4.97, 36.22], [2.45, 0.12, 34.55], [4.95, 2.33, 34.55], [2.45, 4.28, 34.55], [4.95, 8.19, 34.55], [2.45, 2.48, 34.55], [4.95, -0.03, 34.55], [2.43, 4.99, 32.88], [4.95, 7.5, 32.93], [2.44, 7.44, 32.59], [4.94, 5.17, 32.71], [4.96, 9.89, 32.05], [2.45, 2.33, 32.1], [4.97, 2.41, 31.83], [2.45, 9.88, 31.75], [2.41, 5.16, 30.41], [4.89, 7.05, 29.29], [2.47, 9.17, 30.09], [4.95, 3.26, 30.25], [2.41, 7.42, 30.07], [4.91, 5.0, 30.36], [2.39, 0.07, 28.5], [0.1, 2.55, 28.57], [2.58, 2.38, 28.5], [4.94, 0.24, 28.6]], "largest_force_eV_per_A": 0.067}, "run_times": ["structure search with the learned potential PET-MAD and D3 (180 atoms): 700 s on 16 vCPUs (AMD EPYC).", "r²SCAN+rVV10 potentials and edges of a bulk crystal in our DFT code, 2 runs (12 to 14 atoms): 5 to 9 s each on 16 vCPUs (AMD EPYC, Intel Xeon).", "HSE06 band edges of a bulk crystal in our DFT code, 2 runs (12 to 14 atoms): 10 to 13 s each on 16 vCPUs (AMD EPYC).", "r²SCAN+rVV10 relaxation of a slab in our DFT code, 5 runs (84 to 180 atoms): 101 to 2,656 s each on 16 vCPUs (Intel Xeon).", "r²SCAN+rVV10 single point of a slab in our DFT code, 5 runs (84 to 180 atoms): 35 to 294 s each on 16 vCPUs (AMD EPYC, Intel Xeon)."]}